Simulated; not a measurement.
{"formula": "Zr2Ni9Sb", "space_group": "P4/mmm", "property": "orbital make-up of the electronic states", "method": {"name": "r²SCAN, with Löwdin's projections of the states", "program": "our DFT code", "known_error": "In our tests on 61 crystals, our DFT code and VASP agreed within 0.05 eV on a centre and 1 point on a share nine times in ten, but another choice of orbitals often changes a share by 10 to 60% of itself, and typically moves a centre by 0.1 eV, or by 0.3 for an early metal's d and 0.7 for a metal's p."}, "notes": ["Our DFT code projects the states on free atoms' orbitals, made orthogonal by Löwdin's method, and our own script averages over energy, so counts and shares are approximate.", "A shell's centre is the mean energy of the middle 80% of its filled states, over all its element's atoms, and its marks are the means around their 10% and 90% points. Its count includes its share of the bonds, so a formally empty shell has one too.", "Energies are from the Fermi level, and states are counted down to −12 eV, or −17 for Zr 4d, Sb 5s and Sb 5p. A shell may have gaps between its marks, so its centre is a mean and needn't be a level. Weight in a distant band can pull a mark far out, and the centre too.", "Densities of states are of both spins, and are converged to about 5%, except beside narrow peaks and in dips. Those at the Fermi level are averaged over about 0.1 eV, so beside a steep edge they take in its tail.", "The rest of the states lies in shells that aren't named, such as most elements' outer s, or in no orbital, as between the atoms. Most metals' empty p shells aren't projected on, so their neighbours' counts and shares take in part of that weight.", "These states are calculated without spin–orbit coupling, which would split Sb 5p."], "values": {"filled_shells": {"Zr 4d": {"electrons_per_atom": 3.2, "centre_eV": -3.39, "lower_mark_eV": -5.0, "upper_mark_eV": -1.5}, "Ni 3d": {"electrons_per_atom": 8.9, "centre_eV": -2.22, "lower_mark_eV": -3.8, "upper_mark_eV": -1.0}, "Sb 5s": {"electrons_per_atom": 1.6, "centre_eV": -11.12, "lower_mark_eV": -12.7, "upper_mark_eV": -4.5}, "Sb 5p": {"electrons_per_atom": 3.6, "centre_eV": -5.43, "lower_mark_eV": -7.5, "upper_mark_eV": -1.8}}, "states_at_the_fermi_level_per_eV_per_atom": 0.36, "mean_states_per_eV_per_atom_in_ranges_from_the_fermi_level": {"−1.5 to 0 eV": 1.17, "−0.3 to 0 eV": 0.23, "0 to 0.3 eV": 0.57, "0 to 1.5 eV": 0.7}, "shares_at_the_fermi_level_percent": {"Ni 3d": 68, "Sb 5p": 15, "Zr 4d": 8, "the rest": 8}, "states_at_the_fermi_level_per_eV_per_atom_of_its_element": {"Zr 4d": 0.18, "Ni 3d": 0.33, "Sb 5s": 0.016, "Sb 5p": 0.67}}, "structure": {"cell": {"a": 3.714, "c": 11.082}, "sites": [["Zr", "2g", 0, 0, 0.3328], ["Ni", "1c", 0.5, 0.5, 0], ["Ni", "2e", 0, 0.5, 0.5], ["Ni", "2h", 0.5, 0.5, 0.3319], ["Ni", "4i", 0, 0.5, 0.1655], ["Sb", "1a", 0, 0, 0]], "relaxed_in": "r²SCAN", "starting_structure": "a guess, made by putting other elements into a known structure and scaling its cell"}, "ground_state": {"method": "r²SCAN", "program": "our DFT code", "energy_above_hull_meV_per_atom": 52, "magnetic_order": "none"}, "notes_on_the_results": {"notes": ["Within 1.5 eV of the Fermi level the density of states, per eV and atom and averaged over about 0.1 eV, is highest (2.95) at the lower end of that range. Within 1.5 eV of the Fermi level it is lowest (0.21) at −0.15 eV."]}, "run_times": {"this_property": ["Our DFT code, r²SCAN single point with density of states (12 atoms, 400 k-points, 1,944-point k-mesh for the density of states): 50 s on 16 vCPUs (Intel Xeon)."]}}